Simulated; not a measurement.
{"formula": "Mg4P6ON12", "space_group": "I-43m", "property": "dielectric response", "method": {"name": "r²SCAN perturbation theory, at 0 K", "program": "dft", "known_error": "In our tests against measurements, in r²SCAN, electronic permittivities of main-group and closed-shell compounds were typically 4% too high (65 crystals), and static ones under 20 were 4% off (85, mostly measured at room temperature)."}, "notes": ["The indices and the reflectance, at normal incidence, hold well below the gap and above the vibrations, and the polarisability is by Clausius and Mossotti's relation.", "Tensors have x along a and y in the plane of a and b, and a Born tensor is that of the atom at its site's listed position, with a row for each direction of the field.", "The listed frequencies are harmonic, at Γ and transverse, with each degenerate set given once. Stability away from Γ wasn't calculated.", "The static permittivity is for a cell that keeps its shape, so it leaves out any part from a piezoelectric strain.", "The remaining notes are on the crystal's structure and ground state.", "The gap in r²SCAN is typically 20 to 30% too narrow, by our tests."], "values": {"static_permittivity": 7.49, "electronic_permittivity": 3.64, "ionic_permittivity": 3.85, "refractive_index": 1.91, "principal_refractive_indices": [1.907, 1.907, 1.907], "birefringence": 0.0, "reflectance_below_the_gap": 0.097, "electronic_polarisability_Å3_per_formula_unit": 29.6, "static_permittivity_tensor": [[7.49, 0, 0], [0, 7.49, 0], [0, 0, 7.49]], "electronic_permittivity_tensor": [[3.64, 0, 0], [0, 3.64, 0], [0, 0, 3.64]], "born_charges_e": [{"site": "Mg", "mean": 2.05, "tensor": [[2.05, -0.03, -0.03], [-0.03, 2.05, -0.03], [-0.03, -0.03, 2.05]]}, {"site": "P", "mean": 3.73, "tensor": [[4.24, 0, 0], [0, 3.47, 0.64], [0, -0.64, 3.47]]}, {"site": "O", "mean": -1.94}, {"site": "N", "mean": -2.38, "tensor": [[-2.59, 1.02, 0.24], [1.02, -2.59, 0.24], [0.01, 0.01, -1.97]]}], "infrared_active_frequencies_cm-1": [233, 275, 315, 406, 460, 576, 595, 876, 927, 1031], "permittivity_that_each_adds": [0.62, 0.07, 0.09, 0.95, 0.03, 0.59, 0.19, 0.44, 0.13, 0.75], "other_optical_frequencies_cm-1": [177, 290, 291, 294, 349, 386, 408, 461, 521, 673, 745, 754, 791, 978, 1036, 1120, 1144], "highest_polar_longitudinal_frequency_cm-1": 1178}, "structure": {"cell": {"a": 8.091}, "sites": [["Mg", "8c", 0.1487, 0.1487, 0.1487], ["P", "12d", 0.25, 0.5, 0], ["O", "2a", 0, 0, 0], ["N", "24g", 0.139, 0.139, 0.4056]], "relaxed_in": "r²SCAN", "starting_structure": "a guess, made by putting other elements into another crystal's structure, and relaxing or resizing it with learned potentials"}, "ground_state": {"method": "r²SCAN", "program": "dft", "energy_above_hull_meV_per_atom": 0, "magnetic_order": "none"}, "notes_on_the_results": {"notes": ["Of the 3.85 that the ions add to the mean permittivity, 0.95 comes from the vibration at 406 cm⁻¹ (kinetic energy 68% O, 17% N and 14% Mg), 0.75 from that at 1031 cm⁻¹ (83% N and 17% P) and 0.62 from that at 233 cm⁻¹ (50% N, 34% Mg and 13% P). The polar vibrations' mean frequency, weighted by what each adds and taken over inverse squares, is 412 cm⁻¹.", "The lowest optical vibration's kinetic energy is 41% Mg, 36% N and 23% P, and the highest one's 83% N and 16% P."]}, "run_times": {"this_property": ["r²SCAN DFPT Γ-point phonons, permittivity and Born charges with their ground state (23 atoms, 32 k-points, further k-points of its own for the field's response): 23 s on 16 vCPUs (AMD EPYC)."]}}